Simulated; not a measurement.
{"material": "P6₃/mmc Tl(10-10) on Pbcn Rh₂O₃(010)", "family": "metals on semiconductors and insulators", "design": {"substrate": "Rh2O3", "film": "Tl", "fit": 1}, "method": "One abrupt interface between two stoichiometric slabs in vacuum, at 0 K, with the film strained to the substrate. Indices are on the axes of each space group's standard setting. Each crystal was relaxed beforehand in r²SCAN+rVV10 in VASP. The learned potential PET-MAD ranked its faces and endings, and with D3 chose the arrangement, and but for magnetic metals and some other magnets set the film's thinning and inner displacements and each slab's far face, which DFT holds as they are. r²SCAN+rVV10 in our DFT code (PAW, 480 eV, dipole correction) relaxed up to 6 Å on each side of the interface, and the same atoms of each slab alone, for up to three pairs of endings. The values are those of the pair with the highest work of separation less the cost of its two cuts, which is the potential's less what the bare slabs gain in DFT. Band edges are those of the unstrained bulk crystals in HSE06, plus any spin–orbit shift from r²SCAN in VASP, lined up by the atoms' potentials in each slab's middle, and followed to the interface along any field there.", "check_against_measurements": {"summary": "The barriers were compared with published measurements on 249 pairs, whatever face was measured and with a pair's two barriers related by its measured gap, and were 0.45 eV off for electrons and 0.53 for holes (root mean square), with the largest misses on wide gaps. Their differences between two substrates under one metal beat predicting none, though for electrons only narrowly without the gaps of over 5 eV, but those between two metals on one substrate didn't: they were 0.44 eV off against 0.38, though 70% of those measured at 0.2 eV or more had the right sign. The works were compared with those of 62 pairs, mostly from liquid drops on ceramics or glass and then raised by 28% (the median by which the solid metals' calculated surface energies exceed their liquids' measured surface tensions), and were 0.76 J/m² too high on average, most of all on nitrides, SiC and diamond, and their differences were worse than predicting none (1.04 against 0.54 J/m²). The dipole is unchecked. Where two metals' barriers were calculated to differ by 0.65 eV or more, the measured difference was typically a third of that, so a ranking of metals is the calculation's, and may not hold in real contacts. The 25 electron barriers that were calculated at 0.6 eV or less, with 1.5 eV or more for holes, were 0.5 eV too low on average. About a fifth of the library was added after this comparison: most of its magnets, ordered alloys and semimetals, every crystal of over 24 atoms, and those with Pr, Nd or a noble gas. Eleven electron barriers with those metals, seven of them Cr's, were then 0.77 eV off, or 0.43 without Cr on BN, which was 2.2 eV too low. Three more were stopped unfinished.", "properties": {"electron barrier": {"bar": "missed, with an error in a change of substrate of 0.63 eV, against a bar of 0.40 and 1.31 for predicting no change", "least_change_taken_as_resolved": "0.65 eV"}, "hole barrier": {"bar": "missed, with an error in a change of substrate of 0.80 eV, against a bar of 0.40 and 1.71 for predicting no change", "least_change_taken_as_resolved": "0.8 eV"}}, "failed": {"a barrier's change between two metals on one substrate": "an error of 0.44 eV, against a bar of 0.40 and 0.38 for predicting no change", "work of separation": "an error in a change of 1.04 J/m², against a bar of 0.45 and 0.54 for predicting no change"}}, "known_limit": "Against measurements of liquid metals on crystals with a gap, this method's works of separation did worse than predicting no change. They are those of ideal, clean faces, and can be many times the measured ones, above all on diamond, SiC and nitrides.", "warnings": ["Nothing tests how far the two crystals would react in time, or whether this interface could be grown. Other faces, endings or oxygen contents can give very different values."], "caution": "Some of these results are doubtful; see the notes after them.", "substrate": {"formula": "Rh2O3", "space_group": "Pbcn", "lattice_lengths_A": [7.244, 5.177, 5.38], "face": "(010)", "cells_in_the_ending": 1, "outer_planes_before_relaxing": "O₃, Rh₄ at 1.0 Å, O₃ at 1.9 Å, O₃ at 2.8 Å", "on_the_relaxed_bare_face": "each element's outermost atom lies at a depth of 0.0 Å for O and 0.9 Å for Rh", "hse06_gap_eV": 2.56, "r2scan_rvv10_gap_without_spin_orbit_coupling_eV": 0.99, "spin_orbit_coupling_included": true, "bare_ionisation_energy_eV": 7.21, "bare_electron_affinity_eV": 4.65}, "film": {"formula": "Tl", "space_group": "P6_3/mmc", "lattice_lengths_A": [3.499, 3.499, 5.533], "face": "(10-10)", "cells_in_the_ending": 1, "outer_planes_before_relaxing": "Tl, Tl at 1.0 Å", "note": "The lattice lengths are the unstrained crystal's, and the bare levels the strained film's.", "bare_work_function_eV": 3.55}, "fit": "2 cells of Tl(10-10) on 1 of Rh₂O₃(010), with [0001] along [001], in 39.0 Å² and 106 atoms; the film is strained by +3.5% and −2.8% in the plane and −0.7% along its normal", "values": {"electron_barrier_eV": 1.16, "hole_barrier_eV": 1.4, "work_of_separation_J_per_m2": 1.92, "shortest_distance_across_A": 2.42, "interface_dipole_eV": -2.26}, "standard_errors": {}, "definitions": {"electron_barrier_eV": "The substrate's conduction edge less the Fermi level.", "hole_barrier_eV": "The Fermi level less the substrate's valence edge.", "work_of_separation_J_per_m2": "The energy to part the interface into two relaxed slabs, with the film still strained.", "shortest_distance_across_A": "The shortest distance between an atom of the substrate and one of the film.", "interface_dipole_eV": "How far joining raises the film's levels against the substrate's, from where a common vacuum level puts them."}, "search": ["the learned potential PET-MAD, with D3's dispersion, relaxed 32 placings, and has a work of separation of 1.90 J/m² for this one", "Rh₂O₃ ends, before relaxing and in one cell of its face, in O₃, Rh₄ at 1.0 Å, O₃ at 1.9 Å, O₃ at 2.8 Å", "Tl ends, before relaxing and in one cell of its face, in Tl, Tl at 1.0 Å"], "other_endings": [], "bonding": "shortest distance across 2.42 Å (Tl–O, the film's atom first); contacts within 1.17 times their covalent radii and 0.7 Å of both atoms' shortest: Tl–O 5.1 per nm² at 2.42–2.43 Å, Tl–Rh 10.3 per nm² at 2.77–2.84 Å", "structure": {"cell_A": [[5.38, 0.0, 0.0], [0.0, 7.244, 0.0], [0.0, 0.0, 48.0]], "symbols": "O O O Rh Rh Rh Rh O O O O O O Rh Rh Rh Rh O O O O O O Rh Rh Rh Rh O O O O O O Rh Rh Rh Rh O O O O O O Rh Rh Rh Rh O O O O O O Rh Rh Rh Rh O O O O O O Rh Rh Rh Rh O O O O O O Rh Rh Rh Rh O O O O O O Rh Rh Rh Rh O O O Tl Tl Tl Tl Tl Tl Tl Tl Tl Tl Tl Tl Tl Tl Tl Tl", "substrate_atoms": 90, "positions_from_the_learned_potential_A": [[4.03, 0.0, 7.09], [4.71, 2.54, 7.34], [3.36, 4.7, 7.34], [2.85, 2.88, 8.05], [5.22, 4.37, 8.05], [0.07, 0.79, 8.0], [2.61, 6.45, 8.0], [2.08, 1.1, 8.71], [0.61, 6.15, 8.71], [1.34, 3.62, 9.1], [4.03, 3.62, 9.6], [3.26, 6.16, 9.89], [4.81, 1.08, 9.89], [5.23, 6.47, 10.6], [2.84, 0.78, 10.59], [2.52, 4.39, 10.63], [0.17, 2.85, 10.63], [0.61, 4.71, 11.37], [2.08, 2.53, 11.37], [1.35, 7.24, 11.65], [4.04, 0.0, 12.18], [4.77, 2.53, 12.47], [3.3, 4.72, 12.47], [2.85, 2.85, 13.22], [5.22, 4.4, 13.22], [0.16, 0.77, 13.22], [2.53, 6.47, 13.22], [2.08, 1.1, 13.96], [0.61, 6.15, 13.96], [1.34, 3.62, 14.25], [4.04, 3.62, 14.78], [3.3, 6.15, 15.06], [4.77, 1.1, 15.06], [5.22, 6.47, 15.81], [2.85, 0.77, 15.81], [2.53, 4.4, 15.81], [0.16, 2.85, 15.81], [0.61, 4.72, 16.55], [2.08, 2.53, 16.55], [1.34, 0.0, 16.84], [4.04, 0.0, 17.36], [4.77, 2.53, 17.65], [3.3, 4.72, 17.65], [2.85, 2.85, 18.39], [5.22, 4.4, 18.39], [0.16, 0.77, 18.4], [2.53, 6.47, 18.4], [2.08, 1.1, 19.14], [0.61, 6.15, 19.14], [1.34, 3.62, 19.43], [4.04, 3.62, 19.95], [3.3, 6.15, 20.24], [4.77, 1.1, 20.24], [5.22, 6.47, 20.98], [2.85, 0.77, 20.98], [2.53, 4.4, 20.99], [0.16, 2.85, 20.99], [0.61, 4.72, 21.73], [2.08, 2.53, 21.73], [1.34, 0.0, 22.02], [4.04, 0.0, 22.54], [4.77, 2.53, 22.83], [3.3, 4.72, 22.83], [2.85, 2.85, 23.57], [5.22, 4.4, 23.57], [0.16, 0.77, 23.57], [2.53, 6.47, 23.57], [2.08, 1.1, 24.32], [0.61, 6.15, 24.32], [1.34, 3.62, 24.61], [4.03, 3.62, 25.13], [3.29, 6.14, 25.42], [4.79, 1.1, 25.42], [5.22, 6.48, 26.15], [2.85, 0.77, 26.15], [2.53, 4.39, 26.19], [0.16, 2.85, 26.19], [0.61, 4.71, 26.9], [2.08, 2.53, 26.89], [1.35, 0.0, 27.1], [4.04, 7.24, 27.71], [4.78, 2.52, 28.06], [3.3, 4.73, 28.07], [2.84, 2.9, 28.83], [5.24, 4.34, 28.83], [0.14, 0.77, 28.78], [2.56, 6.48, 28.78], [2.04, 1.11, 29.48], [0.66, 6.13, 29.48], [1.34, 3.62, 29.87], [1.37, 3.77, 40.91], [4.06, 1.95, 40.08], [1.37, 5.59, 37.91], [4.07, 3.78, 37.08], [1.38, 3.85, 34.99], [4.04, 2.03, 34.04], [1.41, 5.44, 31.68], [4.03, 3.63, 31.24], [1.37, 0.15, 40.91], [4.06, 5.57, 40.08], [1.37, 1.97, 37.91], [4.07, 0.15, 37.08], [1.38, 0.21, 34.98], [4.09, 5.68, 33.97], [1.29, 1.79, 31.7], [4.04, 0.02, 31.0]], "relaxed_positions_A": [[4.03, 0.0, 7.09], [4.71, 2.54, 7.34], [3.36, 4.7, 7.34], [2.85, 2.88, 8.05], [5.22, 4.37, 8.05], [0.07, 0.79, 8.0], [2.61, 6.45, 8.0], [2.08, 1.1, 8.71], [0.61, 6.15, 8.71], [1.34, 3.62, 9.1], [4.03, 3.62, 9.6], [3.26, 6.16, 9.89], [4.81, 1.08, 9.89], [5.23, 6.47, 10.6], [2.84, 0.78, 10.59], [2.52, 4.39, 10.63], [0.17, 2.85, 10.63], [0.61, 4.71, 11.37], [2.08, 2.53, 11.37], [1.35, 7.24, 11.65], [4.04, 0.0, 12.18], [4.77, 2.53, 12.47], [3.3, 4.72, 12.47], [2.85, 2.85, 13.22], [5.22, 4.4, 13.22], [0.16, 0.77, 13.22], [2.53, 6.47, 13.22], [2.08, 1.1, 13.96], [0.61, 6.15, 13.96], [1.34, 3.62, 14.25], [4.04, 3.62, 14.78], [3.3, 6.15, 15.06], [4.77, 1.1, 15.06], [5.22, 6.47, 15.81], [2.85, 0.77, 15.81], [2.53, 4.4, 15.81], [0.16, 2.85, 15.81], [0.61, 4.72, 16.55], [2.08, 2.53, 16.55], [1.34, 0.0, 16.84], [4.04, 0.0, 17.36], [4.77, 2.53, 17.65], [3.3, 4.72, 17.65], [2.85, 2.85, 18.39], [5.22, 4.4, 18.39], [0.16, 0.77, 18.4], [2.53, 6.47, 18.4], [2.08, 1.1, 19.14], [0.61, 6.15, 19.14], [1.34, 3.62, 19.43], [4.04, 3.62, 19.95], [3.3, 6.15, 20.24], [4.77, 1.1, 20.24], [5.22, 6.47, 20.98], [2.85, 0.77, 20.98], [2.53, 4.4, 20.99], [0.16, 2.85, 20.99], [0.61, 4.72, 21.73], [2.08, 2.53, 21.73], [1.34, 0.0, 22.02], [4.04, 0.0, 22.54], [4.77, 2.53, 22.83], [3.3, 4.72, 22.83], [2.85, 2.85, 23.57], [5.22, 4.4, 23.57], [0.16, 0.77, 23.57], [2.53, 6.47, 23.57], [2.08, 1.1, 24.32], [0.61, 6.15, 24.32], [1.34, 3.62, 24.6], [4.04, 3.62, 25.13], [3.3, 6.14, 25.41], [4.77, 1.1, 25.42], [5.22, 6.47, 26.16], [2.85, 0.77, 26.16], [2.53, 4.39, 26.17], [0.16, 2.85, 26.18], [0.61, 4.72, 26.9], [2.08, 2.52, 26.9], [1.35, 0.0, 27.14], [4.04, 7.25, 27.7], [4.77, 2.52, 28.03], [3.3, 4.73, 28.02], [2.85, 2.91, 28.79], [5.21, 4.35, 28.8], [0.14, 0.78, 28.77], [2.54, 6.47, 28.75], [2.06, 1.11, 29.47], [0.63, 6.14, 29.47], [1.34, 3.63, 29.84], [1.37, 3.78, 40.79], [4.06, 1.96, 39.95], [1.36, 5.6, 37.79], [4.06, 3.78, 36.96], [1.37, 3.81, 34.77], [4.04, 1.97, 34.03], [1.4, 5.45, 31.65], [4.03, 3.65, 31.26], [1.37, 0.15, 40.79], [4.06, 5.58, 39.95], [1.36, 1.98, 37.79], [4.06, 0.16, 36.96], [1.37, 0.18, 34.76], [4.08, 5.65, 33.99], [1.29, 1.84, 31.65], [4.03, 0.04, 30.98]], "largest_force_eV_per_A": 0.044}, "notes_on_the_results": {"warnings": ["The slab of Rh₂O₃ carries a field, by which its levels are put 0.13 eV higher at the interface than in its middle. The values are less sure for that.", "Alone, the slab of Rh₂O₃ has states deep in its gap, as a face that isn't fully reconstructed does. Its bare levels, the dipole and the work may therefore be far from a real surface's, and so may the line-up where the crystals hardly bond."]}, "run_times": ["structure search with the learned potential PET-MAD and D3 (106 atoms): 235 s on 16 vCPUs (AMD EPYC).", "r²SCAN+rVV10 potentials and edges of a bulk crystal in our DFT code (20 atoms): 10 s on 16 vCPUs (AMD EPYC).", "HSE06 band edges of a bulk crystal in our DFT code (20 atoms): 6 s on 60 vCPUs (AMD EPYC).", "r²SCAN+rVV10 relaxation of a slab in our DFT code, 3 runs (16 to 106 atoms): 26 to 505 s each on 16 vCPUs (Intel Xeon).", "r²SCAN+rVV10 single point of a slab in our DFT code, 3 runs (16 to 106 atoms): 21 to 320 s each on 16 vCPUs (Intel Xeon)."]}